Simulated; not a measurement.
{"series": "Wet etching by F⁻, with no further water molecules: Si–SiH₃, with H or SiH₃ on the centre", "what_changes": "the number of SiH₃ groups on the centre", "about": "These values are gathered from the members' own records, and the series may have further members that aren't given here. A pair of members is compared in the methods that have both. The methods disagree on it if two put it in opposite orders, each by more than any stated margin, and it's otherwise too close to tell if one is within that margin. Signs are counted likewise. A percentage is null where the mean size is within the margin. Agreement between methods doesn't show that they're right.", "quantities": [{"quantity": "the free-energy barrier at 25 °C, in kJ/mol, as the largest rise from the separate reactants, their complex or an intermediate", "methods_and_checks": ["Each cluster is a free molecule, whose name gives the bond that breaks after a dash, or as atoms 1 and 2 of its SMILES, and one step's rate isn't a film's etch rate. The functionals' values are def2-TZVPD single points by PySCF 2.15.1, in SMD water unless another continuum is named, on B3LYP-D4's structures, which a learned potential proposed, and with B3LYP-D4's vibrations. Any CCSD(T) is Psi4 1.11's DLPNO, with MP2's correction to the basis limit and ωB97M-V's solvation. The separate reactants are the cluster alone, and the etchant with its waters, each at 1 mol/L but for water, which is pure. Every method's barrier is along the path whose top is the lowest found by ωB97M-V, though it may start from a minimum beside that path, and every method's highest free energy is on that same path, which needn't be the lowest by the other methods. These calculations missed their check against measurements. ωB97M-V's barriers are 13 kJ/mol (17%) off on average for molecules in water, and order 49 of 53 clearly different pairs rightly, but its differences are about as far off as the measured ones are large. Against films' etch rates it's 27 kJ/mol (30%) off for Si, Ge and their compounds, and 44 (54%) too low for metals' oxides. It orders only 24 of 35 clear pairs of films rightly, and wrongly makes nitride faster than silica in dilute HF, and Ge slower than Si in H₂O₂.", "The continuum alone hydrates a small ion too weakly, so with few waters the separate reactants lie too high, by tens of kJ/mol where there are none, and the levels above them are too low. The barrier can still be much higher, with so little water to carry a proton or hydrate the group that leaves."], "members": [{"member": "SiH₃–SiH₃", "note": "Associative. Its record lists a doubt.", "ωB97M-V": 32.9, "PBE0-D3(BJ)": 45.5, "r²SCAN-D4": 42.3, "LC-ωPBE-D3(BJ)": 50.9, "CCSD(T)": 32.7, "ωB97M-V in C-PCM": 35.9}, {"member": "SiH₂(SiH₃)–SiH₃", "note": "Associative. Its record lists a doubt.", "ωB97M-V": 51.1, "PBE0-D3(BJ)": 62.0, "r²SCAN-D4": 60.1, "LC-ωPBE-D3(BJ)": 66.2, "CCSD(T)": 50.4, "ωB97M-V in C-PCM": 52.2}, {"member": "SiH(SiH₃)₂–SiH₃", "note": "Associative. Its record lists a doubt.", "ωB97M-V": 63.0, "PBE0-D3(BJ)": 73.2, "r²SCAN-D4": 71.4, "LC-ωPBE-D3(BJ)": 77.5, "CCSD(T)": 61.8, "ωB97M-V in C-PCM": 64.5}], "agreement": {"margin": 4.0, "all methods": {"on_each_member's_sign": {"agree": 3, "disagree": 0}, "on_each_pair's_order": {"agree": 3, "disagree": 0}}, "PBE0-D3(BJ) against ωB97M-V": {"on_each_member's_sign": {"agree": 3, "disagree": 0}, "on_each_pair's_order": {"agree": 3, "disagree": 0}, "mean_difference": 11.2, "mean_absolute_difference_as_percent_of_the_mean_size": 22.9, "mean_absolute_difference_in_changes_between_members_as_percent_of_their_mean_size": 8.0}, "r²SCAN-D4 against ωB97M-V": {"on_each_member's_sign": {"agree": 3, "disagree": 0}, "on_each_pair's_order": {"agree": 3, "disagree": 0}, "mean_difference": 8.93, "mean_absolute_difference_as_percent_of_the_mean_size": 18.2, "mean_absolute_difference_in_changes_between_members_as_percent_of_their_mean_size": 3.3}, "LC-ωPBE-D3(BJ) against ωB97M-V": {"on_each_member's_sign": {"agree": 3, "disagree": 0}, "on_each_pair's_order": {"agree": 3, "disagree": 0}, "mean_difference": 15.9, "mean_absolute_difference_as_percent_of_the_mean_size": 32.4, "mean_absolute_difference_in_changes_between_members_as_percent_of_their_mean_size": 11.6}, "CCSD(T) against ωB97M-V": {"on_each_member's_sign": {"agree": 3, "disagree": 0}, "on_each_pair's_order": {"agree": 3, "disagree": 0}, "mean_difference": -0.7, "mean_absolute_difference_as_percent_of_the_mean_size": 1.4, "mean_absolute_difference_in_changes_between_members_as_percent_of_their_mean_size": 3.3}, "ωB97M-V in C-PCM against ωB97M-V": {"on_each_member's_sign": {"agree": 3, "disagree": 0}, "on_each_pair's_order": {"agree": 3, "disagree": 0}, "mean_difference": 1.87, "mean_absolute_difference_as_percent_of_the_mean_size": 3.8, "mean_absolute_difference_in_changes_between_members_as_percent_of_their_mean_size": 6.3}}}, {"quantity": "the path's highest free energy above the separate reactants at 25 °C, in kJ/mol", "methods_and_checks": ["Each cluster is a free molecule, whose name gives the bond that breaks after a dash, or as atoms 1 and 2 of its SMILES, and one step's rate isn't a film's etch rate. The functionals' values are def2-TZVPD single points by PySCF 2.15.1, in SMD water unless another continuum is named, on B3LYP-D4's structures, which a learned potential proposed, and with B3LYP-D4's vibrations. Any CCSD(T) is Psi4 1.11's DLPNO, with MP2's correction to the basis limit and ωB97M-V's solvation. The separate reactants are the cluster alone, and the etchant with its waters, each at 1 mol/L but for water, which is pure. Every method's barrier is along the path whose top is the lowest found by ωB97M-V, though it may start from a minimum beside that path, and every method's highest free energy is on that same path, which needn't be the lowest by the other methods. These calculations missed their check against measurements. ωB97M-V's barriers are 13 kJ/mol (17%) off on average for molecules in water, and order 49 of 53 clearly different pairs rightly, but its differences are about as far off as the measured ones are large. Against films' etch rates it's 27 kJ/mol (30%) off for Si, Ge and their compounds, and 44 (54%) too low for metals' oxides. It orders only 24 of 35 clear pairs of films rightly, and wrongly makes nitride faster than silica in dilute HF, and Ge slower than Si in H₂O₂.", "The continuum alone hydrates a small ion too weakly, so with few waters the separate reactants lie too high, by tens of kJ/mol where there are none, and the levels above them are too low. The barrier can still be much higher, with so little water to carry a proton or hydrate the group that leaves."], "members": [{"member": "SiH₃–SiH₃", "ωB97M-V": 18.6, "PBE0-D3(BJ)": 20.1, "r²SCAN-D4": 16.6, "LC-ωPBE-D3(BJ)": 36.4, "CCSD(T)": 19.3, "ωB97M-V in C-PCM": 19.3}, {"member": "SiH₂(SiH₃)–SiH₃", "ωB97M-V": 24.4, "PBE0-D3(BJ)": 37.3, "r²SCAN-D4": 28.3, "LC-ωPBE-D3(BJ)": 54.3, "CCSD(T)": 28.3, "ωB97M-V in C-PCM": 23.5}, {"member": "SiH(SiH₃)₂–SiH₃", "ωB97M-V": 38.3, "PBE0-D3(BJ)": 51.9, "r²SCAN-D4": 42.1, "LC-ωPBE-D3(BJ)": 69.2, "CCSD(T)": 43.5, "ωB97M-V in C-PCM": 37.5}], "agreement": {"margin": 4.0, "all methods": {"on_each_member's_sign": {"agree": 3, "disagree": 0}, "on_each_pair's_order": {"agree": 3, "disagree": 0}}, "PBE0-D3(BJ) against ωB97M-V": {"on_each_member's_sign": {"agree": 3, "disagree": 0}, "on_each_pair's_order": {"agree": 3, "disagree": 0}, "mean_difference": 9.33, "mean_absolute_difference_as_percent_of_the_mean_size": 34.4, "mean_absolute_difference_in_changes_between_members_as_percent_of_their_mean_size": 61.4}, "r²SCAN-D4 against ωB97M-V": {"on_each_member's_sign": {"agree": 3, "disagree": 0}, "on_each_pair's_order": {"agree": 3, "disagree": 0}, "mean_difference": 1.9, "mean_absolute_difference_as_percent_of_the_mean_size": 11.9, "mean_absolute_difference_in_changes_between_members_as_percent_of_their_mean_size": 29.9}, "LC-ωPBE-D3(BJ) against ωB97M-V": {"on_each_member's_sign": {"agree": 3, "disagree": 0}, "on_each_pair's_order": {"agree": 3, "disagree": 0}, "mean_difference": 26.2, "mean_absolute_difference_as_percent_of_the_mean_size": 96.7, "mean_absolute_difference_in_changes_between_members_as_percent_of_their_mean_size": 66.5}, "CCSD(T) against ωB97M-V": {"on_each_member's_sign": {"agree": 3, "disagree": 0}, "on_each_pair's_order": {"agree": 3, "disagree": 0}, "mean_difference": 3.27, "mean_absolute_difference_as_percent_of_the_mean_size": 12.1, "mean_absolute_difference_in_changes_between_members_as_percent_of_their_mean_size": 22.8}, "ωB97M-V in C-PCM against ωB97M-V": {"on_each_member's_sign": {"agree": 3, "disagree": 0}, "on_each_pair's_order": {"agree": 3, "disagree": 0}, "mean_difference": -0.333, "mean_absolute_difference_as_percent_of_the_mean_size": 3.0, "mean_absolute_difference_in_changes_between_members_as_percent_of_their_mean_size": 8.1}}}]}